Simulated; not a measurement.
{"property": "local vibrational modes of a defect", "host": "β-Ga₂O₃", "formula": "Ga2O3", "defect": "an interstitial O paired with an interstitial O", "symbol": "O_i–O_i", "charge": "0", "space_group_of_the_host": "C2/m", "series": ["Local modes of an interstitial O paired with another defect, in β-Ga₂O₃", "Local modes of O_i–O_i in β-Ga₂O₃, by charge", "Local modes of O_i–O_i(0) across hosts"], "method": "Every value is calculated by DFT, and not measured, in the plane-wave PAW program VASP 6.6.1, and is in the meta-GGA r²SCAN unless it's under another method's name. The cell has 170 sites, on the lattice of r²SCAN in our DFT code, with one mean-value k-point, a cutoff of 500 eV and the PAW files Ga_d_GW and O_GW_new. Each run began with a rough one in PBEsol. The form and spin that it starts from were the lowest at this charge in HSE06, in a search of many sites, shapes and spins in our DFT code, on an earlier build, in which this charge is stable for some Fermi levels. That leaves out states whose carrier spreads into the host's bands. Such a search misses a lower form in about 4% of cases. r²SCAN relaxed that start, and moved each light atom (O#2 and O#1) by ±0.02 Å along three axes. The other force constants began as the perfect supercell's in r²SCAN, with guessed springs for new bonds. Those that a local mode needs were then calculated, by further moves along it, until at least 95% of it lay along calculated moves. That analysis is by our own code. To compare methods, r²SCAN, the screened hybrid HSE06 and the GGAs PBEsol and RPBE were each set to relax the defect in a cell of 80 sites with one k-point, and to move it there along the highest of those modes, up to three (only the highest of a degenerate set), allowing for a small change in their shape. All keep that one lattice. Each method's own would change its values. There is no dispersion term, spin–orbit coupling, temperature or zero-point expansion of the lattice.", "lab_check": "For modes of heavier atoms, r²SCAN passed a check against 45 measured lines in semiconductors, with none in an oxide. It found no mode for one. Its harmonic values of the rest were 2.0% off on average and 9% at worst, and its changes between defects in one host were 8% off, with the right sign in 269 of the 270 that were over 3%. HSE06 was about 2% off, and PBEsol and RPBE 3 to 4% too low. Over both H and heavier atoms, 45 isotope shifts were 4.6% off. Most of the measured lines were read in abstracts, reviews and tables, and no mode in a gap of the host's bands was among them.", "known_error": "Most defects' modes in such crystals differ by under 3% between this cell and a smaller one. But among those for which the smaller was given up, as here, they differed by up to 15%, and no cell larger than this one was tried. Harder PAW files at 950 eV changed 115 defects' modes by 0.5% on average and 7% at most. Moving every atom changed three defects' by at most 0.2%. A mode near a band's edge can count as local in one cell and not in another, and one can be missed if it's weakly localised, above all in a gap, or if it lies mostly on a displaced neighbour. Under 1,000 cm⁻¹ HSE06's values, which come from its forces, are now and then rough. ", "definitions": "A local mode here lies outside the perfect crystal's phonon bands (over 1% above their top, or in a gap and 2.5% clear of them), and has at least 30% of its kinetic energy on the light atoms and their neighbours. The defect's other atoms may have modes of their own, which are given apart, and only where they were calculated and lie over 2% above the bands. The point group is that of the atoms within about 3 Å of the defect, to 0.05 Å. Modes that it makes degenerate are given as one, at their mean, since the cell's shape and its k-points can split them, and can lower the point group too. Wavenumbers are harmonic unless they're called anharmonic, and are for each element's commonest isotope. Whether a mode shows in infrared absorption or Raman scattering isn't calculated. A light atom's force constants and own wavenumbers are with every other atom held, along its three principal axes, and aren't lines of a spectrum. Its quartiles are those of the wavenumbers among which its kinetic energy along that axis is shared once all atoms move. Inside the host's bands these are rough, since they rest mostly on the perfect crystal's force constants, and are no sharp lines. A small v is a vacancy.", "notes": ["A smaller cell, of 80 sites, was tried first and given up. A light atom's bond came out 1.1% off the search's."], "structure_in_r²SCAN": {"shape": "One O lies 0.99 Å from a 3-fold site of O, with 1 O at 1.47 Å and 1 Ga at 1.90 Å. One O lies 0.98 Å from a 3-fold site of O, with 1 O at 1.47 Å and 1 Ga at 1.90 Å. Those two atoms are 2.85 Å apart.", "point_group": "C1, but within 0.15 Å of Cs", "atoms_Å": {"O#1": "0.000 0.000 0.000", "O#2": "-0.004 -2.853 0.000", "O#3": "-1.261 0.006 0.748", "O#4": "-1.260 -2.989 0.748", "Ga#5": "-1.219 -2.974 -1.457", "Ga#6": "-1.220 0.042 -1.458"}, "largest_force_left_eV/Å": 0.007}, "electrons_in_r²SCAN": {"net_spin_μB": 0, "least_gap_within_one_spin_at_the_k_point_eV": 3.03, "energies_of_other_net_spins_above_it_unrelaxed_with_80_sites_and_one_k_point_eV": {"2 μB": 3.74}}, "top_of_the_host's_phonon_bands_in_r²SCAN": "809 cm⁻¹, from the force constants of a perfect cell of 170 sites. Those lack the long-range field of the longest longitudinal optical waves, which may lie higher, or in a gap. Without that field a gap among the optical bands can also close, and a mode in it then isn't listed.", "local_modes": [{"r²SCAN_wavenumber_cm⁻¹": 976, "degeneracy": 1, "lies": "21% above the host's phonon bands", "motion": "It mainly stretches O#3–O#1.", "shares_of_its_kinetic_energy": {"O#3": 0.53, "O#1": 0.42}, "moves_for_a_longest_of_1": {"O#1": "0.76 -0.01 -0.47", "O#2": "0.13 0.01 -0.08", "O#3": "-0.75 0.01 0.67", "O#4": "-0.13 -0.01 0.12"}, "changes_of_bonds_with_those_moves": {"O#2–O#4": 0.33, "O#1–O#3": 1.87, "O#1–Ga#6": 0.14}, "isotopes_in_r²SCAN": [{"change": "¹⁸O in place of ¹⁶O at O#2 and O#1", "wavenumber_cm⁻¹": 952, "shift_cm⁻¹": -23.7}, {"change": "¹⁸O in place of ¹⁶O at O#3", "wavenumber_cm⁻¹": 946, "shift_cm⁻¹": -30.3}], "by_method_with_80_sites_and_one_k_point_cm⁻¹": {"r²SCAN": 960, "HSE06": 1077, "PBEsol": 951, "RPBE": 908}, "methods'_range_as_%_of_their_mean": 17.4}, {"r²SCAN_wavenumber_cm⁻¹": 970, "degeneracy": 1, "lies": "20% above the host's phonon bands", "motion": "It mainly stretches O#4–O#2.", "shares_of_its_kinetic_energy": {"O#4": 0.54, "O#2": 0.42}, "moves_for_a_longest_of_1": {"O#1": "-0.13 0.00 0.08", "O#2": "0.75 0.06 -0.47", "O#3": "0.13 0.00 -0.11", "O#4": "-0.74 -0.08 0.67"}, "changes_of_bonds_with_those_moves": {"O#2–O#4": 1.86, "O#2–Ga#5": 0.14, "O#1–O#3": -0.33}, "isotopes_in_r²SCAN": [{"change": "¹⁸O in place of ¹⁶O at O#2 and O#1", "wavenumber_cm⁻¹": 947, "shift_cm⁻¹": -23.3}, {"change": "¹⁸O in place of ¹⁶O at O#4", "wavenumber_cm⁻¹": 940, "shift_cm⁻¹": -30.0}], "by_method_with_80_sites_and_one_k_point_cm⁻¹": {"r²SCAN": 968, "HSE06": 1073, "PBEsol": 954, "RPBE": 922}, "methods'_range_as_%_of_their_mean": 15.4}], "light_atoms_in_r²SCAN": [{"atom": "O#2", "neighbours_Å": {"O#4": 1.468, "Ga#5": 1.901}, "angle_between_them_°": 81, "principal_axes": [{"axis": "-0.79 -0.04 0.62", "force_constant_eV/Å²": 28.5, "own_wavenumber_cm⁻¹": 696, "quartiles_cm⁻¹": [320, 540, 970]}, {"axis": "-0.61 -0.08 -0.79", "force_constant_eV/Å²": 13.4, "own_wavenumber_cm⁻¹": 477, "quartiles_cm⁻¹": [430, 520, 540]}, {"axis": "-0.08 1.00 -0.04", "force_constant_eV/Å²": 2.49, "own_wavenumber_cm⁻¹": 206, "quartiles_cm⁻¹": [60, 180, 230]}]}, {"atom": "O#1", "neighbours_Å": {"O#3": 1.466, "Ga#6": 1.901}, "angle_between_them_°": 81, "principal_axes": [{"axis": "-0.79 0.00 0.61", "force_constant_eV/Å²": 29.1, "own_wavenumber_cm⁻¹": 704, "quartiles_cm⁻¹": [320, 540, 980]}, {"axis": "0.61 -0.02 0.79", "force_constant_eV/Å²": 13.0, "own_wavenumber_cm⁻¹": 470, "quartiles_cm⁻¹": [420, 520, 540]}, {"axis": "-0.01 -1.00 -0.02", "force_constant_eV/Å²": 2.34, "own_wavenumber_cm⁻¹": 199, "quartiles_cm⁻¹": [60, 170, 230]}]}], "bonds_by_method_with_80_sites_and_one_k_point_Å": {"O#2–O#4": {"r²SCAN": 1.473, "HSE06": 1.431, "PBEsol": 1.464, "RPBE": 1.486}, "O#1–O#3": {"r²SCAN": 1.472, "HSE06": 1.428, "PBEsol": 1.462, "RPBE": 1.487}}, "host_crystal": {"primitive_cell_Å": ["0.0000 3.0398 0.0000", "-1.3888 0.0000 5.6410", "6.1283 -1.5199 0.0022"], "supercell_matrices": {"170 sites": [[-2, -2, -1], [-4, 1, 0], [1, -1, -2]], "80 sites": [[-1, 1, -1], [2, 0, -1], [-3, -1, -1]]}}, "run_times": ["r²SCAN relaxation, force constants and local modes, in VASP, in the small cell (82 atoms): 2,952 s on 16 vCPUs (AMD EPYC).", "r²SCAN relaxation, force constants and local modes, in VASP, in the main cell (172 atoms): 6,532 s on 32 vCPUs (AMD EPYC).", "r²SCAN relaxation and displacements, in VASP, in the small cell (82 atoms): 2,631 s on 16 vCPUs (AMD EPYC).", "HSE06 relaxation and displacements, in VASP, in the small cell (82 atoms): 5,661 s on 32 vCPUs (AMD EPYC).", "PBEsol relaxation and displacements, in VASP, in the small cell (82 atoms): 547 s on 16 vCPUs (AMD EPYC).", "RPBE relaxation and displacements, in VASP, in the small cell (82 atoms): 1,022 s on 16 vCPUs (Intel Xeon).", "r²SCAN single point at another spin, in VASP, in the small cell (82 atoms): 409 s on 16 vCPUs (AMD EPYC)."]}